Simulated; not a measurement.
{"material": "P2₁3 RuGe(100) on Fm-3m ScN(100)", "family": "junctions of semiconductors and insulators", "design": {"substrate": "ScN", "film": "RuGe", "fit": 1}, "method": "One abrupt interface between two stoichiometric slabs in vacuum, at 0 K, with the film strained to the substrate. Indices are on the axes of each space group's standard setting. Each crystal was relaxed beforehand in r²SCAN+rVV10 in VASP. The learned potential PET-MAD ranked its faces and endings, and with D3 chose the arrangement, and but for magnetic metals and some other magnets set the film's thinning and inner displacements and each slab's far face, which DFT holds as they are. r²SCAN+rVV10 in our DFT code (PAW, 480 eV, dipole correction) relaxed up to 6 Å on each side of the interface, and the same atoms of each slab alone, for up to three pairs of endings. The values are those of the pair with the highest work of separation less the cost of its two cuts, which is the potential's less what the bare slabs gain in DFT. Band edges are those of the unstrained bulk crystals in HSE06, plus any spin–orbit shift from r²SCAN in VASP, lined up by the atoms' potentials in each slab's middle, and followed to the interface along any field there.", "check_against_measurements": {"summary": "The valence offsets were compared with published measurements on 103 pairs, whatever face was measured, and the conduction offsets on 40, many of them derived from measured gaps. They were 0.91 and 0.93 eV off (root mean square). Half of the valence offsets were within 0.38 eV, but 19 missed by over 1 eV, and the worst by 3.9 eV. Sorted afterwards, those with a face that is said to be made neutral by a partly filled plane, or with a warning of a field, did no better than predicting no change, and those with a gap of over 6 eV were about 1.2 eV off. The work and the dipole are unchecked. About a fifth of the library was added after this comparison: most of its magnets, ordered alloys and semimetals, every crystal of over 24 atoms, and those with Pr, Nd or a noble gas.", "properties": {"valence offset": {"bar": "missed, with a mean error in a change of 0.92 eV, against a bar of 0.35 and 1.76 for predicting no change", "least_change_taken_as_resolved": "0.95 eV"}, "conduction offset": {"bar": "missed, with a mean error in a change of 0.70 eV, against a bar of 0.35 and 1.42 for predicting no change", "least_change_taken_as_resolved": "0.95 eV"}}}, "known_limit": "Our DFT code often warns that a k-mesh, which is shifted off Γ, lacks the crystal's symmetry. For 107 bulk crystals with that warning, the HSE06 gaps were within 0.1 eV of VASP's. Its effect on the slabs is untested.", "warnings": ["Nothing tests how far the two crystals would react in time, or whether this interface could be grown. Other faces, endings or oxygen contents can give very different values."], "caution": "Some of these results are doubtful; see the notes after them.", "substrate": {"formula": "ScN", "space_group": "Fm-3m", "lattice_lengths_A": [4.503, 4.503, 4.503], "face": "(100)", "cells_in_the_ending": 1, "outer_planes_before_relaxing": "ScN, ScN at 2.3 Å", "on_the_relaxed_bare_face": "each element's outermost atom lies at a depth of 0.0 Å for N and 0.0 Å for Sc", "hse06_gap_eV": 0.92, "r2scan_rvv10_gap_without_spin_orbit_coupling_eV": 0.32, "spin_orbit_coupling_included": false, "bare_ionisation_energy_eV": 4.23, "bare_electron_affinity_eV": 3.3}, "film": {"formula": "RuGe", "space_group": "P2_13", "lattice_lengths_A": [4.843, 4.843, 4.843], "face": "(100)", "cells_in_the_ending": 1, "outer_planes_before_relaxing": "RuGe, RuGe at 1.1 Å, RuGe at 2.5 Å", "on_the_relaxed_bare_face": "each element's outermost atom lies at a depth of 0.0 Å for Ge and 0.1 Å for Ru", "note": "The lattice lengths are the unstrained crystal's, and the bare levels the strained film's.", "hse06_gap_eV": 0.55, "r2scan_rvv10_gap_without_spin_orbit_coupling_eV": 0.19, "spin_orbit_coupling_included": true, "bare_ionisation_energy_eV": 4.88, "bare_electron_affinity_eV": 4.33}, "fit": "2 cells of RuGe(100) on 5 of ScN(100), with [01-1] along [01-3], in 50.7 Å² and 180 atoms; the film is strained by +4.0% and +4.0% in the plane and −3.6% along its normal", "values": {"valence_offset_eV": 0.63, "conduction_offset_eV": 0.25, "work_of_separation_J_per_m2": 1.57, "shortest_distance_across_A": 1.99, "interface_dipole_eV": 1.28, "alignment": "staggered (type II), with the lower conduction edge in ScN and the higher valence edge in RuGe"}, "standard_errors": {"valence_offset_eV": 0.2, "conduction_offset_eV": 0.2, "interface_dipole_eV": 0.2}, "definitions": {"valence_offset_eV": "The film's valence edge less the substrate's.", "conduction_offset_eV": "The film's conduction edge less the substrate's.", "work_of_separation_J_per_m2": "The energy to part the interface into two relaxed slabs, with the film still strained.", "shortest_distance_across_A": "The shortest distance between an atom of the substrate and one of the film.", "interface_dipole_eV": "How far joining raises the film's levels against the substrate's, from where a common vacuum level puts them.", "standard_errors": "Rough allowances for tied endings, a field in a slab, charge in r²SCAN's bands or a semimetal's gap on the k-mesh. They aren't statistical, and leave out the method's own error."}, "search": ["the learned potential PET-MAD, with D3's dispersion, relaxed 32 placings, and has a work of separation of 1.87 J/m² for this one", "ScN ends, before relaxing and in one cell of its face, in ScN, ScN at 2.3 Å", "RuGe ends, before relaxing and in one cell of its face, in RuGe, RuGe at 1.1 Å, RuGe at 2.5 Å", "RuGe is chiral, and the search may have laid it in either hand"], "other_endings": [], "bonding": "shortest distance across 1.99 Å (Ge–N, the film's atom first); contacts within 1.17 times their covalent radii and 0.7 Å of both atoms' shortest: Ge–N 2.0 per nm² at 1.99 Å, Ru–N 3.9 per nm² at 2.23–2.27 Å, Ru–Sc 7.9 per nm² at 2.63–3.34 Å, Ge–Sc 5.9 per nm² at 2.72–3.29 Å", "structure": {"cell_A": [[3.184, 6.369, 0.0], [-6.369, 3.184, 0.0], [0.0, 0.0, 57.6]], "symbols": "Sc N Sc N Sc N Sc N Sc N Sc N Sc N Sc N Sc N Sc N Sc N Sc N Sc N Sc N Sc N Sc N Sc N Sc N Sc N Sc N Sc N Sc N Sc N Sc N Sc N Sc N Sc N Sc N Sc N Sc N Sc N Sc N Sc N Sc N Sc N Sc N Sc N Sc N Sc N Sc N Sc N Sc N Sc N Sc N Sc N Sc N Sc N Sc N Sc N Sc N Ru Ge Ge Ru Ru Ge Ge Ru Ru Ge Ge Ru Ru Ge Ge Ru Ru Ge Ge Ru Ru Ge Ge Ru Ru Ge Ge Ru Ru Ge Ge Ru Ru Ge Ge Ru Ru Ge Ge Ru Ru Ge Ge Ru Ru Ge Ge Ru Ru Ge Ge Ru Ru Ge Ge Ru Ru Ge Ge Ru Ru Ge Ge Ru Ru Ge Ge Ru Ru Ge Ge Ru Ru Ge Ge Ru Ru Ge Ge Ru", "substrate_atoms": 100, "positions_from_the_learned_potential_A": [[-1.59, 4.78, 6.82], [-3.18, 3.18, 6.79], [-3.18, 3.18, 8.99], [-1.59, 4.78, 8.97], [-1.59, 4.78, 11.21], [-3.18, 3.18, 11.21], [-3.18, 3.18, 13.46], [-1.59, 4.78, 13.46], [-1.59, 4.78, 15.71], [-3.18, 3.18, 15.71], [-3.18, 3.18, 17.96], [-1.59, 4.78, 17.96], [-1.59, 4.78, 20.22], [-3.18, 3.18, 20.22], [-3.19, 3.19, 22.43], [-1.59, 4.78, 22.42], [-1.58, 4.75, 24.62], [-3.18, 3.17, 24.63], [-3.18, 3.18, 26.79], [-1.59, 4.78, 26.74], [-1.59, 7.96, 6.82], [-3.18, 6.37, 6.79], [-3.18, 6.37, 8.99], [-1.59, 7.96, 8.97], [-1.59, 7.96, 11.21], [-3.18, 6.37, 11.21], [-3.18, 6.37, 13.46], [-1.59, 7.96, 13.46], [-1.59, 7.96, 15.71], [-3.18, 6.37, 15.71], [-3.18, 6.37, 17.96], [-1.59, 7.96, 17.96], [-1.59, 7.96, 20.22], [-3.18, 6.37, 20.22], [-3.19, 6.37, 22.43], [-1.6, 7.96, 22.42], [-1.6, 7.97, 24.63], [-3.21, 6.37, 24.66], [-3.12, 6.33, 26.79], [-1.62, 7.92, 26.79], [-4.78, 4.78, 6.82], [-3.18, 9.55, 6.79], [-6.37, 3.18, 8.99], [-4.78, 4.78, 8.97], [-4.78, 4.78, 11.21], [0.0, 0.0, 11.21], [-6.37, 3.18, 13.46], [-4.78, 4.78, 13.46], [-4.78, 4.78, 15.71], [-6.37, 3.18, 15.71], [-6.37, 3.18, 17.96], [-4.78, 4.78, 17.96], [-4.78, 4.78, 20.22], [-6.37, 3.18, 20.22], [3.18, 6.37, 22.43], [-4.78, 4.78, 22.44], [-4.8, 4.78, 24.68], [-0.01, 0.01, 24.7], [-3.14, 9.51, 26.93], [-4.75, 4.73, 26.9], [1.59, 4.78, 6.82], [0.0, 3.18, 6.79], [0.0, 3.18, 8.99], [1.59, 4.78, 8.97], [1.59, 4.78, 11.21], [0.0, 3.18, 11.21], [0.0, 3.18, 13.46], [1.59, 4.78, 13.46], [1.59, 4.78, 15.71], [0.0, 3.18, 15.71], [0.0, 3.18, 17.96], [1.59, 4.78, 17.96], [1.59, 4.78, 20.22], [0.0, 3.18, 20.22], [0.01, 3.18, 22.43], [1.59, 4.78, 22.44], [1.58, 4.78, 24.69], [0.01, 3.18, 24.69], [0.02, 3.25, 27.01], [1.54, 4.84, 26.89], [-1.59, 1.59, 6.82], [0.0, 6.37, 6.79], [0.0, 6.37, 8.99], [-1.59, 1.59, 8.97], [-1.59, 1.59, 11.21], [0.0, 6.37, 11.21], [0.0, 6.37, 13.46], [-1.59, 1.59, 13.46], [-1.59, 1.59, 15.71], [0.0, 6.37, 15.71], [0.0, 6.37, 17.96], [-1.59, 1.59, 17.96], [-1.59, 1.59, 20.22], [0.0, 6.37, 20.22], [0.01, 6.37, 22.43], [-1.58, 1.59, 22.44], [-1.57, 1.59, 24.65], [0.01, 6.38, 24.64], [-0.09, 6.37, 26.82], [-1.59, 1.67, 26.88], [-2.61, 8.6, 50.71], [0.46, 1.6, 50.81], [1.39, 4.66, 50.11], [1.48, 7.2, 49.86], [0.46, 2.8, 48.62], [-6.18, 3.11, 48.49], [-2.11, 1.73, 47.64], [0.74, 5.58, 47.53], [-2.83, 8.38, 46.34], [0.55, 1.81, 46.18], [1.31, 4.69, 45.33], [-1.56, 0.85, 45.19], [0.42, 2.84, 43.98], [-2.96, 9.4, 43.85], [-2.13, 1.74, 42.99], [0.74, 5.58, 42.86], [-2.83, 8.37, 41.65], [0.55, 1.81, 41.51], [1.31, 4.69, 40.66], [-1.56, 0.85, 40.53], [0.42, 2.84, 39.32], [-2.96, 9.4, 39.18], [-2.13, 1.74, 38.33], [0.74, 5.58, 38.19], [-2.83, 8.37, 36.98], [0.55, 1.81, 36.85], [1.31, 4.69, 35.99], [-1.56, 0.85, 35.86], [0.42, 2.84, 34.65], [-2.96, 9.4, 34.51], [-2.13, 1.75, 33.67], [0.7, 5.6, 33.55], [-2.86, 8.37, 32.3], [0.51, 1.76, 32.25], [1.15, 4.67, 31.41], [-1.57, 0.85, 31.25], [0.18, 2.82, 30.02], [-6.07, 3.09, 29.86], [-1.84, 1.62, 28.87], [1.18, 5.46, 29.03], [-1.02, 3.82, 50.71], [-1.14, 6.37, 50.81], [-3.38, 3.06, 50.11], [-3.29, 5.61, 49.86], [-1.13, 7.57, 48.62], [-1.4, 4.7, 48.49], [-3.7, 6.51, 47.64], [-4.04, 3.99, 47.53], [-1.24, 3.6, 46.34], [-1.04, 6.58, 46.18], [-3.46, 3.1, 45.33], [-3.15, 5.63, 45.19], [-1.17, 7.61, 43.98], [-1.37, 4.62, 43.85], [-3.72, 6.52, 42.99], [-4.04, 3.99, 42.86], [-1.24, 3.6, 41.65], [-1.04, 6.58, 41.51], [-3.46, 3.1, 40.66], [-3.15, 5.63, 40.53], [-1.17, 7.61, 39.32], [-1.37, 4.62, 39.18], [-3.72, 6.52, 38.33], [-4.04, 3.99, 38.19], [-1.24, 3.6, 36.98], [-1.04, 6.58, 36.85], [-3.46, 3.1, 35.99], [-3.15, 5.63, 35.86], [-1.17, 7.61, 34.65], [-1.37, 4.62, 34.51], [-3.68, 6.49, 33.66], [-4.02, 3.95, 33.49], [-1.27, 3.57, 32.33], [-1.01, 6.65, 32.11], [-3.46, 3.08, 31.19], [-3.11, 5.59, 31.31], [-1.08, 7.51, 29.79], [-1.35, 4.77, 29.62], [-3.81, 6.71, 29.39], [-4.13, 4.33, 28.96]], "relaxed_positions_A": [[-1.59, 4.78, 6.82], [-3.18, 3.18, 6.79], [-3.18, 3.18, 8.99], [-1.59, 4.78, 8.97], [-1.59, 4.78, 11.21], [-3.18, 3.18, 11.21], [-3.18, 3.18, 13.46], [-1.59, 4.78, 13.46], [-1.59, 4.78, 15.71], [-3.18, 3.18, 15.71], [-3.18, 3.18, 17.96], [-1.59, 4.78, 17.96], [-1.59, 4.78, 20.22], [-3.18, 3.18, 20.22], [-3.19, 3.19, 22.45], [-1.59, 4.78, 22.44], [-1.58, 4.76, 24.66], [-3.19, 3.17, 24.67], [-3.19, 3.18, 26.83], [-1.61, 4.79, 26.82], [-1.59, 7.96, 6.82], [-3.18, 6.37, 6.79], [-3.18, 6.37, 8.99], [-1.59, 7.96, 8.97], [-1.59, 7.96, 11.21], [-3.18, 6.37, 11.21], [-3.18, 6.37, 13.46], [-1.59, 7.96, 13.46], [-1.59, 7.96, 15.71], [-3.18, 6.37, 15.71], [-3.18, 6.37, 17.96], [-1.59, 7.96, 17.96], [-1.59, 7.96, 20.22], [-3.18, 6.37, 20.22], [-3.2, 6.37, 22.45], [-1.6, 7.96, 22.45], [-1.6, 7.96, 24.66], [-3.21, 6.37, 24.68], [-3.15, 6.34, 26.84], [-1.62, 7.92, 26.85], [-4.78, 4.78, 6.82], [-3.18, 9.55, 6.79], [-6.37, 3.18, 8.99], [-4.78, 4.78, 8.97], [-4.78, 4.78, 11.21], [0.0, 0.0, 11.21], [-6.37, 3.18, 13.46], [-4.78, 4.78, 13.46], [-4.78, 4.78, 15.71], [-6.37, 3.18, 15.71], [-6.37, 3.18, 17.96], [-4.78, 4.78, 17.96], [-4.78, 4.78, 20.22], [-6.37, 3.18, 20.22], [3.18, 6.37, 22.46], [-4.78, 4.77, 22.45], [-4.8, 4.78, 24.71], [-0.01, 0.01, 24.72], [-3.14, 9.52, 26.97], [-4.75, 4.72, 26.91], [1.59, 4.78, 6.82], [0.0, 3.18, 6.79], [0.0, 3.18, 8.99], [1.59, 4.78, 8.97], [1.59, 4.78, 11.21], [0.0, 3.18, 11.21], [0.0, 3.18, 13.46], [1.59, 4.78, 13.46], [1.59, 4.78, 15.71], [0.0, 3.18, 15.71], [0.0, 3.18, 17.96], [1.59, 4.78, 17.96], [1.59, 4.78, 20.22], [0.0, 3.18, 20.22], [0.01, 3.18, 22.46], [1.59, 4.78, 22.45], [1.58, 4.79, 24.72], [0.0, 3.18, 24.71], [0.01, 3.25, 27.05], [1.53, 4.84, 26.9], [-1.59, 1.59, 6.82], [0.0, 6.37, 6.79], [0.0, 6.37, 8.99], [-1.59, 1.59, 8.97], [-1.59, 1.59, 11.21], [0.0, 6.37, 11.21], [0.0, 6.37, 13.46], [-1.59, 1.59, 13.46], [-1.59, 1.59, 15.71], [0.0, 6.37, 15.71], [0.0, 6.37, 17.96], [-1.59, 1.59, 17.96], [-1.59, 1.59, 20.22], [0.0, 6.37, 20.22], [0.0, 6.37, 22.45], [-1.59, 1.59, 22.46], [-1.58, 1.59, 24.69], [-0.0, 6.38, 24.68], [-0.08, 6.37, 26.87], [-1.6, 1.67, 26.95], [-2.56, 8.59, 50.75], [0.5, 1.59, 50.85], [1.44, 4.65, 50.14], [1.53, 7.2, 49.89], [0.51, 2.79, 48.65], [-6.13, 3.1, 48.53], [-2.07, 1.73, 47.67], [0.78, 5.57, 47.56], [-2.79, 8.38, 46.37], [0.59, 1.8, 46.21], [1.36, 4.68, 45.36], [-1.52, 0.85, 45.23], [0.46, 2.83, 44.02], [-2.92, 9.4, 43.88], [-2.09, 1.74, 43.03], [0.78, 5.57, 42.9], [-2.78, 8.37, 41.69], [0.59, 1.8, 41.55], [1.36, 4.68, 40.7], [-1.52, 0.85, 40.56], [0.46, 2.83, 39.35], [-2.92, 9.4, 39.22], [-2.09, 1.74, 38.36], [0.78, 5.57, 38.23], [-2.78, 8.37, 37.02], [0.59, 1.8, 36.88], [1.36, 4.68, 36.03], [-1.52, 0.85, 35.9], [0.46, 2.83, 34.69], [-2.92, 9.4, 34.55], [-2.09, 1.74, 33.7], [0.75, 5.59, 33.61], [-2.81, 8.38, 32.34], [0.54, 1.75, 32.26], [1.22, 4.67, 31.46], [-1.53, 0.83, 31.31], [0.18, 2.82, 30.06], [-6.06, 3.09, 29.86], [-1.84, 1.59, 28.93], [1.22, 5.43, 29.08], [-0.97, 3.82, 50.75], [-1.09, 6.37, 50.85], [-3.34, 3.06, 50.14], [-3.25, 5.6, 49.89], [-1.09, 7.57, 48.65], [-1.35, 4.7, 48.53], [-3.66, 6.51, 47.67], [-3.99, 3.98, 47.56], [-1.2, 3.6, 46.37], [-1.0, 6.58, 46.21], [-3.42, 3.09, 45.36], [-3.11, 5.62, 45.23], [-1.13, 7.61, 44.02], [-1.32, 4.62, 43.88], [-3.68, 6.51, 43.03], [-3.99, 3.98, 42.9], [-1.19, 3.59, 41.69], [-1.0, 6.58, 41.55], [-3.42, 3.09, 40.7], [-3.11, 5.62, 40.56], [-1.13, 7.61, 39.35], [-1.32, 4.62, 39.22], [-3.68, 6.51, 38.36], [-3.99, 3.98, 38.23], [-1.19, 3.59, 37.02], [-1.0, 6.58, 36.88], [-3.42, 3.09, 36.03], [-3.11, 5.62, 35.9], [-1.13, 7.61, 34.69], [-1.32, 4.62, 34.55], [-3.66, 6.5, 33.7], [-3.98, 3.96, 33.54], [-1.24, 3.57, 32.38], [-0.95, 6.67, 32.15], [-3.4, 3.1, 31.25], [-3.02, 5.59, 31.37], [-1.05, 7.58, 29.83], [-1.27, 4.77, 29.66], [-3.84, 6.66, 29.46], [-4.12, 4.32, 29.01]], "largest_force_eV_per_A": 0.075}, "notes_on_the_results": {"warnings": ["Alone, the slab of RuGe has states deep in its gap, as a face that isn't fully reconstructed does. Its bare levels, the dipole and the work may therefore be far from a real surface's, and so may the line-up where the crystals hardly bond.", "In r²SCAN's narrower gaps the two crystals' bands overlap, so charge that passes between them may make the offsets too small."]}, "run_times": ["structure search with the learned potential PET-MAD and D3 (180 atoms): 350 s on 16 vCPUs (AMD EPYC).", "r²SCAN+rVV10 potentials and edges of a bulk crystal in our DFT code, 2 runs (2 to 8 atoms): 3 to 8 s each on 16 vCPUs (AMD EPYC).", "HSE06 band edges of a bulk crystal in our DFT code, 2 runs (2 to 8 atoms): 4 to 30 s each on 16 vCPUs (AMD EPYC, Intel Xeon).", "r²SCAN+rVV10 relaxation of a slab in our DFT code, 3 runs (80 to 180 atoms): 65 to 532 s each on 16 vCPUs (Intel Xeon).", "r²SCAN+rVV10 single point of a slab in our DFT code (180 atoms): 226 s on 60 vCPUs (Intel Xeon).", "r²SCAN+rVV10 single point of a slab in our DFT code, 2 runs (80 to 100 atoms): 135 to 142 s each on 16 vCPUs (Intel Xeon)."]}